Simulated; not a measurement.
{"reaction": "HfCp2Cl2 + Si(OH)(CH3)(OSiH3)2 → Hf(OSi(CH3)(OSiH3)2)CpCl2 + CpH", "site": "Si(OH)(CH3)(OSiH3)2 stands for a silanol beside a methyl. The surface is a low-k SiOCH.", "what": "Exchange. It breaks Hf–C and H–O, and makes Hf–O and H–C.", "abbreviations": {"CpH": "cyclopentadiene, C5H6", "Cp": "cyclopentadienyl, C5H5"}, "about": "In area-selective deposition, unwanted growth often starts at a few sites or flaws of the surface that should stay bare. This is one first reaction at such a site, of a precursor, a fragment of one, an inhibitor, a co-reactant or a by-product. The second reactant is a small molecule that stands for one site of a surface, and its other groups only cap the bonds that would go on into the solid. It's free in the gas, so it lacks the solid's stiffness, crowding and neighbouring sites, and a cap that bends round and binds can set a value or a trend. Each molecule is taken as a monomer, though some dimerise, as many of Al's do. The entropies and rates are those of two free molecules, so they don't give a chance of sticking to a surface. The reaction was listed by rule, so the same pair may react faster in another way, and its molecules may never have been made. A complex may be held by a cap, and needn't be the lowest. Formulas show which atoms were joined at the start, and no multiple bonds.", "method": {"program": "PySCF 2.15.1, in Gaussian basis sets with density fitting. Elements beyond Kr have scalar-relativistic core potentials, and lighter ones no relativity.", "search": "The learned potential OrbMol-v2 searched each molecule's shapes, conformers and spins. It sought the path from random guesses with the bonds half made, and by drawing the free molecules together, and followed each saddle down on both sides. Isomers of one complex are taken to interconvert freely.", "structures": "The lowest few forms of each molecule and the lowest path's saddles were relaxed in ωB97X-D3(BJ), in def2-TZVP with def2-SVP on C and H. So were that path's intermediates, and the reactants' complex and the deepest one where the potential binds them by over 34 kJ/mol, in one whole spin. That functional also gave the harmonic vibrations (by finite differences), the dipoles, the Mayer bond orders and the Hirshfeld charges, whose free atoms are spherical, spin-restricted Hartree–Fock ones.", "energies": "Single points on those structures in def2-TZVPD, with no counterpoise correction. ωB97M-V is the main method, and each molecule has the spin that is lowest in it. Open shells are unrestricted, and so is a singlet saddle, pair's complex or molecule with a partly filled d shell, where ωB97X-D3(BJ) finds that lower. Those states were tested for stability only in that functional, from which the others start. The d⁰ molecules of Cr, Ru and Os were tested too, unless a doubt says otherwise, but are taken as open shells only where all four functionals prefer that by 8 kJ/mol or more, since exact exchange favours it. Other singlet molecules are restricted and untested. r²SCAN has no exact exchange, and usually puts barriers too low. Spin–orbit coupling is left out, but for the levels of free O, OH and halogen atoms, which are from separate first-order PBE0 runs in our DFT code.", "thermal_terms": "Ideal gases at 1 bar, of rigid rotors with unscaled harmonic vibrations, each in one conformer. The entropy of modes under about 100 cm⁻¹ is damped by Grimme's formula. All the methods share these terms.", "rates": "Transition-state theory from the free reactants over each saddle, with Eckart's tunnelling. That is in series with their meeting, as hard spheres 5 Å across, and with the products' parting, by detailed balance with such a meeting (or for a single product, with its falling apart at kT/h). They're forward rates, in the limit of high pressure, with any complex in a steady state. An error of 10 kJ/mol changes one eightfold at 300 °C. The shared entropies' error can be tenfold too, and isn't in the spread."}, "known_errors": ["Against measurements on small molecules, ωB97M-V missed three of our five marks. Its reaction enthalpies are off by 7 kJ/mol on average (8%) in 27 cases with no transition metal, which passed, and by 20 (24%) in 14 with one, which missed. Its 16 rates of abstraction are off threefold on average, which passed. Its 12 other rates are off twentyfold, and their changes between like cases by 106%, which missed. The worst are its only two of transition metals: Ti(NMe2)4 with NH3 is ten million times too slow, for no known reason, and Fe(CO)4 with H2, which changes spin, 20,000 times too fast. Its 20 activation energies are off by 7 kJ/mol (42%), which missed. In that order CCSD(T), which lacks that Ti case, is off by 6%, 16%, elevenfold, eightfold and 21%. Four more cases have no calculated rate. Nearly all the rates are of silanes and germanes, and none is of Mo, W, Ru, Rh or Ir, nor of an exchange between centres, a silylation, an addition to an oxo or a transfer of O.", "In 47 random cases with a rate, most of them small, a separate search from other random starts gave one over ten times higher in 1 (2%), by 300,000 times, and over ten times lower in 2.", "DFT refines only the potential's lowest saddle for a stage, unless that fails. ", "No site's model was checked against a measurement on a surface. So a small difference between two sites may be chance."], "molecules": {"HfCp2Cl2": {"spin": "singlet", "reacting_bonds": ["Hf–C 2.48 Å, order 0.39; summed over that group's 5 donor atoms, 1.80"], "charges_e": ["Hf +0.51"], "dipole_D": 4.73, "symmetry_number": 2}, "Si(OH)(CH3)(OSiH3)2": {"spin": "singlet", "reacting_bonds": ["H–O 0.96 Å, order 0.93"], "dipole_D": 0.54, "symmetry_number": 1}, "Hf(OSi(CH3)(OSiH3)2)CpCl2": {"spin": "singlet", "reacting_bonds": ["Hf–O 1.93 Å, order 1.01"], "charges_e": ["Hf +0.64"], "dipole_D": 3.21, "symmetry_number": 1}, "CpH": {"spin": "singlet", "reacting_bonds": ["H–C 1.11 Å, order 0.92"], "dipole_D": 0.49, "symmetry_number": 2}}, "reaction_enthalpy_at_298_K_kJ_mol": {"ωB97M-V": -25.4, "PW6B95-D3(BJ)": -19.2, "PBE0-D3(BJ)": -23.9, "r²SCAN-D4": -32.3, "range": "13.1 kJ/mol, 52% of their mean size", "signs": "agree"}, "of_which_zero_point_kJ_mol": -3.6, "reaction_entropy_at_298_K_J_mol_K": -11.0, "ωB97M-V_reaction_free_energy_at_1_bar_kJ_mol": {"100 °C": -20.6, "200 °C": -18.4, "300 °C": -15.9, "400 °C": -13.2}, "paths": [{"whole_spin": "singlet", "tries": 224, "path": "The lowest found. A lower one may exist.", "stages": [{"saddle_between": "the reactants' complex and the products' complex, by descents on the potential, whose saddle is like this one", "imaginary_mode_cm-1": "1230i", "enthalpy_over_the_free_reactants_at_298_K_kJ_mol": {"ωB97M-V": 41.3, "PW6B95-D3(BJ)": 42.5, "PBE0-D3(BJ)": 35.5, "r²SCAN-D4": 27.3, "range": "15.2 kJ/mol, 41% of their mean size", "signs": "agree"}, "of_which_zero_point_kJ_mol": -8.7, "entropy_at_298_K_J_mol_K": -228.4, "parting": ["Hf–C 2.57 Å, order 0.43; summed over that group's 5 donor atoms, 0.73", "H–O 1.28 Å, order 0.30"], "forming": ["Hf–O 2.09 Å, order 0.64", "H–C 1.37 Å, order 0.53"], "charge_on_the_first_reactants_atoms_e": 0.14, "structure_Å": "Hf 0.00 0.00 0.00; C 1.64 0.46 -1.93; H 1.89 1.40 -1.45; C 0.63 0.29 -2.97; H -0.12 1.04 -3.24; C 0.77 -0.96 -3.51; H 0.14 -1.41 -4.27; C 1.84 -1.65 -2.80; H 2.31 -2.59 -3.11; C 2.43 -0.70 -1.91; H 3.29 -0.89 -1.26; C 2.13 0.38 1.25; H 3.03 0.68 0.71; C 1.17 1.24 1.83; H 1.17 2.33 1.78; C 0.16 0.45 2.42; H -0.74 0.81 2.91; C 0.51 -0.92 2.23; H -0.08 -1.78 2.54; C 1.73 -0.96 1.51; H 2.24 -1.86 1.18; Cl -0.68 2.22 -0.61; Cl -2.29 -0.56 0.50; C 0.24 -4.67 -1.47; H 0.48 -4.49 -2.53; H 1.18 -4.79 -0.91; H -0.31 -5.62 -1.41; Si -0.78 -3.30 -0.78; O 0.11 -1.91 -0.84; H 0.98 -1.93 -1.78; O -1.15 -3.63 0.77; Si -2.48 -3.71 1.73; H -3.72 -3.37 0.98; H -2.59 -5.10 2.24; H -2.30 -2.79 2.89; O -2.13 -3.13 -1.67; Si -3.10 -2.04 -2.41; H -4.33 -1.82 -1.62; H -2.39 -0.76 -2.64; H -3.47 -2.62 -3.73"}], "lowest_complexes_found": [{"what": "the reactants' complex", "enthalpy_over_the_free_reactants_at_298_K_kJ_mol": {"ωB97M-V": -40.7, "PW6B95-D3(BJ)": -41.5, "PBE0-D3(BJ)": -41.0, "r²SCAN-D4": -37.1, "range": "4.4 kJ/mol, 11% of their mean size", "signs": "agree"}, "entropy_at_298_K_J_mol_K": -200.8, "parting": ["Hf–C 2.47 Å, order 0.41; summed over that group's 5 donor atoms, 1.87", "H–O 0.97 Å, order 0.87"], "forming": ["Hf–O 3.93 Å, order 0.05", "H–C 3.11 Å, order 0.00"], "charge_on_the_first_reactants_atoms_e": 0.06}]}], "rates": {"°C": [100, 200, 300, 400], "log10_rate_constant_cm3_per_molecule_and_s": {"ωB97M-V": [-23.7, -22.5, -21.6, -21.0], "PW6B95-D3(BJ)": [-23.9, -22.6, -21.7, -21.1], "PBE0-D3(BJ)": [-22.9, -21.8, -21.1, -20.5], "r²SCAN-D4": [-21.7, -20.9, -20.3, -19.9], "range": [2.2, 1.7, 1.4, 1.2]}, "ωB97M-V_log10_chance_per_collision": [-14.0, -12.8, -12.0, -11.4], "ωB97M-V_limited_at_300_°C_by": "a saddle", "ωB97M-V_tunnelling_factor_at_the_highest_saddle": [2.9, 1.9, 1.5, 1.4]}, "run_times": ["search over shapes, conformers and spins, with the learned potential OrbMol-v2, 3 runs (11 to 23 atoms): 20 to 182 s each on 4 vCPUs (AMD EPYC).", "ωB97X-D3(BJ) relaxations and vibrations, and single points in four functionals, in PySCF (23 atoms): 2,091 s on 16 vCPUs (AMD EPYC).", "ωB97X-D3(BJ) relaxations and vibrations, and single points in four functionals, in PySCF (17 atoms): 1,464 s on 8 vCPUs (AMD EPYC).", "search over shapes, conformers and spins, with the learned potential OrbMol-v2 (29 atoms): 189 s on 16 vCPUs (AMD EPYC).", "ωB97X-D3(BJ) relaxations and vibrations, and single points in four functionals, in PySCF (29 atoms): 6,482 s on 32 vCPUs (Intel Xeon).", "ωB97X-D3(BJ) relaxations and vibrations, and single points in four functionals, in PySCF (11 atoms): 154 s on 4 vCPUs (AMD EPYC).", "search for a reaction's path, with the learned potential OrbMol-v2, 2 runs (40 atoms): 2,586 to 3,234 s each on 16 vCPUs (AMD EPYC).", "ωB97X-D3(BJ) saddle search and vibrations, and single points in four functionals, in PySCF (40 atoms): 20,668 s on 32 vCPUs (Intel Xeon).", "ωB97X-D3(BJ) relaxation of a complex, its vibrations, and single points in four functionals, in PySCF (40 atoms): 12,794 s on 32 vCPUs (AMD EPYC)."]}